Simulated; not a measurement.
{"material": "Pmc2₁ AlGaN₂(100) [wurtzite (11-20)] on F-43m BeTe(110)", "family": "junctions of semiconductors and insulators", "design": {"substrate": "BeTe", "film": "AlGaN2", "fit": 1}, "method": "One abrupt interface between two stoichiometric slabs in vacuum, at 0 K, with the film strained to the substrate. Indices are on the axes of each space group's standard setting. Each crystal was relaxed beforehand in r²SCAN+rVV10 in VASP. The learned potential PET-MAD ranked its faces and endings, and with D3 chose the arrangement, and but for magnetic metals and some other magnets set the film's thinning and inner displacements and each slab's far face, which DFT holds as they are. r²SCAN+rVV10 in our DFT code (PAW, 480 eV, dipole correction) relaxed up to 6 Å on each side of the interface, and the same atoms of each slab alone, for up to three pairs of endings. The values are those of the pair with the highest work of separation less the cost of its two cuts, which is the potential's less what the bare slabs gain in DFT. Band edges are those of the unstrained bulk crystals in HSE06, plus any spin–orbit shift from r²SCAN in VASP, lined up by the atoms' potentials in each slab's middle, and followed to the interface along any field there.", "check_against_measurements": {"summary": "The valence offsets were compared with published measurements on 103 pairs, whatever face was measured, and the conduction offsets on 40, many of them derived from measured gaps. They were 0.91 and 0.93 eV off (root mean square). Half of the valence offsets were within 0.38 eV, but 19 missed by over 1 eV, and the worst by 3.9 eV. Sorted afterwards, those with a face that is said to be made neutral by a partly filled plane, or with a warning of a field, did no better than predicting no change, and those with a gap of over 6 eV were about 1.2 eV off. The work and the dipole are unchecked. About a fifth of the library was added after this comparison: most of its magnets, ordered alloys and semimetals, every crystal of over 24 atoms, and those with Pr, Nd or a noble gas.", "properties": {"valence offset": {"bar": "missed, with a mean error in a change of 0.92 eV, against a bar of 0.35 and 1.76 for predicting no change", "least_change_taken_as_resolved": "0.95 eV"}, "conduction offset": {"bar": "missed, with a mean error in a change of 0.70 eV, against a bar of 0.35 and 1.42 for predicting no change", "least_change_taken_as_resolved": "0.95 eV"}}}, "known_limit": "Our DFT code often warns that a k-mesh, which is shifted off Γ, lacks the crystal's symmetry. For 107 bulk crystals with that warning, the HSE06 gaps were within 0.1 eV of VASP's. Its effect on the slabs is untested.", "warnings": ["Under this face, AlGaN₂'s ordered cell has planes with unlike shares of Ga and Al, where a random alloy's are alike. So its bare levels and the values belong to this ordering and ending, and needn't be the alloy's.", "AlGaN₂ is a small ordered cell, which stands for a crystal whose mixed atoms are usually disordered. Its gap and band edges may differ from a random one's by a few tenths of an eV.", "Nothing tests how far the two crystals would react in time, or whether this interface could be grown. Other faces, endings or oxygen contents can give very different values."], "substrate": {"formula": "BeTe", "space_group": "F-43m", "lattice_lengths_A": [5.645, 5.645, 5.645], "face": "(110)", "cells_in_the_ending": 1, "outer_planes_before_relaxing": "BeTe, BeTe at 2.0 Å", "on_the_relaxed_bare_face": "each element's outermost atom lies at a depth of 0.0 Å for Te and 0.6 Å for Be", "hse06_gap_eV": 2.38, "r2scan_rvv10_gap_without_spin_orbit_coupling_eV": 2.3, "spin_orbit_coupling_included": true, "bare_ionisation_energy_eV": 5.42, "bare_electron_affinity_eV": 3.03}, "film": {"formula": "AlGaN2", "space_group": "Pmc2_1", "lattice_lengths_A": [3.141, 5.435, 5.088], "face": "(100)", "cells_in_the_ending": 1, "outer_planes_before_relaxing": "Al₂N₂, Ga₂N₂ at 1.6 Å", "on_the_relaxed_bare_face": "each element's outermost atom lies at a depth of 0.0 Å for N, 0.2 Å for Al and 1.4 Å for Ga", "note": "The lattice lengths are the unstrained crystal's, and the bare levels the strained film's.", "hse06_gap_eV": 4.39, "r2scan_rvv10_gap_without_spin_orbit_coupling_eV": 3.55, "spin_orbit_coupling_included": true, "bare_ionisation_energy_eV": 6.84, "bare_electron_affinity_eV": 2.45}, "fit": "3 cells of AlGaN₂(100) on 4 of BeTe(110), with [010] along [001], in 90.1 Å² and 224 atoms; the film is strained by +4.6% and +3.9% in the plane and −1.9% along its normal", "values": {"valence_offset_eV": -1.82, "conduction_offset_eV": 0.19, "work_of_separation_J_per_m2": 1.03, "shortest_distance_across_A": 1.6, "interface_dipole_eV": -0.4, "alignment": "straddling (type I), with the lower conduction edge in BeTe and the higher valence edge in BeTe"}, "standard_errors": {}, "definitions": {"valence_offset_eV": "The film's valence edge less the substrate's.", "conduction_offset_eV": "The film's conduction edge less the substrate's.", "work_of_separation_J_per_m2": "The energy to part the interface into two relaxed slabs, with the film still strained.", "shortest_distance_across_A": "The shortest distance between an atom of the substrate and one of the film.", "interface_dipole_eV": "How far joining raises the film's levels against the substrate's, from where a common vacuum level puts them."}, "search": ["the learned potential PET-MAD, with D3's dispersion, relaxed 32 placings of 2 pairs of endings, and has a work of separation of 1.06 J/m² for this one", "BeTe ends, before relaxing and in one cell of its face, in BeTe, BeTe at 2.0 Å", "AlGaN₂ ends, before relaxing and in one cell of its face, in Al₂N₂, Ga₂N₂ at 1.6 Å", "AlGaN₂'s indices are on its ordered cell's axes, and its (100) is the (11-20) face of its parent wurtzite"], "other_endings": ["in the same DFT with AlGaN₂ ending in Ga₂N₂, Al₂N₂ at 1.6 Å, which ranks 0.11 J/m² behind: valence offset −1.72 eV, conduction offset +0.29 eV, dipole +0.02 eV and work of separation 0.91 J/m², with a bare ionisation energy of 7.16 eV for AlGaN₂ and N–Be nearest across (its joined cell's furthest atom, of Be, moved 1.43 Å; less sure, for a rearranged joined cell)"], "bonding": "shortest distance across 1.60 Å (N–Be, the film's atom first); contacts within 1.17 times their covalent radii and 0.7 Å of both atoms' shortest: N–Be 3.3 per nm² at 1.60–1.69 Å, Al–Te 4.4 per nm² at 2.71–2.99 Å", "structure": {"cell_A": [[0.0, 5.645, 0.0], [-15.966, 0.0, 0.0], [0.0, 0.0, 50.4]], "symbols": "Be Te Be Te Be Te Be Te Be Te Be Te Be Te Be Te Be Te Be Te Be Te Be Te Be Te Be Te Be Te Be Te Be Te Be Te Be Te Be Te Be Te Be Te Be Te Be Te Be Te Be Te Be Te Be Te Be Te Be Te Be Te Be Te Be Te Be Te Be Te Be Te Be Te Be Te Be Te Be Te Ga Ga N N Al Al N N Ga Ga N N Al Al N N Ga Ga N N Al Al N N Ga Ga N N Al Al N N Ga Ga N N Al Al N N Ga Ga N N Al Al N N Ga Ga N N Al Al N N Ga Ga N N Al Al N N Ga Ga N N Al Al N N Ga Ga N N Al Al N N Ga Ga N N Al Al N N Ga Ga N N Al Al N N Ga Ga N N Al Al N N Ga Ga N N Al Al N N Ga Ga N N Al Al N N Ga Ga N N Al Al N N Ga Ga N N Al Al N N Ga Ga N N Al Al N N", "substrate_atoms": 80, "positions_from_the_learned_potential_A": [[-9.97, 2.41, 7.48], [-11.97, 1.3, 6.84], [-11.97, 0.01, 8.92], [-9.98, 4.24, 9.01], [-9.98, 2.81, 11.0], [-11.97, 1.4, 10.97], [-11.97, 0.0, 12.97], [-9.98, 4.23, 12.97], [-9.98, 2.82, 14.96], [-11.97, 1.41, 14.96], [-11.97, 0.0, 16.96], [-9.98, 4.23, 16.96], [-9.98, 2.82, 18.95], [-11.97, 1.41, 18.95], [-11.98, 0.08, 21.04], [-9.98, 4.25, 20.96], [-9.95, 2.95, 23.03], [-11.98, 1.59, 23.04], [-11.96, 0.22, 25.14], [-10.1, 4.39, 24.96], [-5.98, 2.41, 7.48], [-7.98, 1.3, 6.84], [-7.98, 0.01, 8.92], [-5.98, 4.24, 9.01], [-5.99, 2.81, 11.0], [-7.98, 1.4, 10.97], [-7.98, 0.0, 12.97], [-5.99, 4.23, 12.97], [-5.99, 2.82, 14.96], [-7.98, 1.41, 14.96], [-7.98, 0.0, 16.96], [-5.99, 4.23, 16.96], [-5.99, 2.82, 18.95], [-7.98, 1.41, 18.95], [-8.0, 5.64, 20.98], [-6.0, 4.21, 20.88], [-6.01, 2.62, 22.68], [-7.98, 1.33, 23.05], [-6.92, 0.28, 25.06], [-5.92, 3.9, 24.66], [-1.99, 2.41, 7.48], [-3.99, 1.3, 6.84], [-3.99, 0.01, 8.92], [-1.99, 4.24, 9.01], [-1.99, 2.81, 11.0], [-3.99, 1.4, 10.97], [-3.99, 0.0, 12.97], [-2.0, 4.23, 12.97], [-2.0, 2.82, 14.96], [-3.99, 1.41, 14.96], [-3.99, 0.0, 16.96], [-2.0, 4.23, 16.96], [-2.0, 2.82, 18.95], [-3.99, 1.41, 18.95], [-3.98, 5.56, 20.84], [-1.97, 4.23, 20.89], [-2.01, 2.74, 22.76], [-3.97, 1.27, 22.83], [-3.92, 5.05, 24.3], [-1.95, 3.94, 24.83], [-13.97, 2.41, 7.48], [-15.96, 1.3, 6.84], [-15.96, 0.01, 8.92], [-13.97, 4.24, 9.01], [-13.97, 2.81, 11.0], [-15.96, 1.4, 10.97], [0.0, 0.0, 12.97], [-13.97, 4.23, 12.97], [-13.97, 2.82, 14.96], [-15.97, 1.41, 14.96], [-15.97, 0.0, 16.96], [-13.97, 4.23, 16.96], [-13.97, 2.82, 18.95], [0.0, 1.41, 18.95], [-15.94, 0.04, 20.99], [-13.97, 4.28, 20.95], [-14.03, 2.96, 23.01], [-0.04, 1.44, 23.02], [-0.45, 0.12, 25.19], [-14.11, 4.62, 24.84], [-3.08, 3.59, 43.39], [-0.42, 5.07, 43.39], [-1.25, 3.42, 43.55], [-14.56, 5.25, 43.56], [-0.55, 2.42, 42.14], [-3.22, 0.6, 42.15], [-14.57, 2.38, 42.13], [-1.26, 0.64, 42.13], [-3.21, 3.4, 40.53], [-0.55, 5.27, 40.53], [-1.18, 3.37, 40.56], [-14.48, 5.3, 40.56], [-0.54, 2.44, 39.02], [-3.2, 0.58, 39.02], [-14.55, 2.38, 39.02], [-1.25, 0.64, 39.02], [-3.2, 3.39, 37.48], [-0.54, 5.27, 37.48], [-1.17, 3.37, 37.48], [-14.48, 5.29, 37.48], [-0.54, 2.44, 35.94], [-3.2, 0.58, 35.94], [-14.54, 2.38, 35.94], [-1.24, 0.64, 35.94], [-3.2, 3.39, 34.4], [-0.54, 5.27, 34.4], [-1.17, 3.37, 34.4], [-14.48, 5.29, 34.4], [-0.54, 2.44, 32.86], [-3.2, 0.58, 32.86], [-14.54, 2.38, 32.86], [-1.24, 0.64, 32.86], [-3.2, 3.38, 31.33], [-0.54, 5.27, 31.33], [-1.17, 3.38, 31.32], [-14.48, 5.29, 31.33], [-0.52, 2.45, 29.81], [-3.21, 0.56, 29.8], [-14.54, 2.39, 29.82], [-1.25, 0.64, 29.74], [-3.22, 3.32, 28.21], [-0.49, 5.26, 28.24], [-1.2, 3.4, 28.27], [-14.47, 5.26, 28.3], [-0.48, 2.39, 26.89], [-3.03, 0.64, 26.9], [-14.66, 2.29, 26.88], [-1.16, 0.67, 26.62], [-8.4, 3.59, 43.39], [-5.74, 5.07, 43.39], [-6.58, 3.42, 43.55], [-3.91, 5.25, 43.56], [-5.88, 2.42, 42.14], [-8.54, 0.6, 42.15], [-3.92, 2.38, 42.13], [-6.59, 0.64, 42.13], [-8.53, 3.4, 40.53], [-5.87, 5.27, 40.53], [-6.5, 3.37, 40.56], [-3.84, 5.3, 40.56], [-5.86, 2.44, 39.02], [-8.52, 0.58, 39.02], [-3.91, 2.38, 39.02], [-6.57, 0.64, 39.02], [-8.53, 3.39, 37.48], [-5.87, 5.27, 37.48], [-6.5, 3.37, 37.48], [-3.84, 5.29, 37.48], [-5.86, 2.44, 35.94], [-8.52, 0.58, 35.94], [-3.9, 2.38, 35.94], [-6.56, 0.64, 35.94], [-8.53, 3.39, 34.4], [-5.87, 5.27, 34.4], [-6.5, 3.37, 34.4], [-3.84, 5.29, 34.4], [-5.86, 2.44, 32.86], [-8.52, 0.58, 32.86], [-3.9, 2.38, 32.86], [-6.56, 0.64, 32.86], [-8.52, 3.39, 31.34], [-5.86, 5.27, 31.31], [-6.49, 3.37, 31.31], [-3.83, 5.27, 31.31], [-5.84, 2.43, 29.79], [-8.53, 0.56, 29.82], [-3.9, 2.36, 29.81], [-6.55, 0.62, 29.71], [-8.52, 3.32, 28.26], [-5.85, 5.23, 28.17], [-6.49, 3.37, 28.22], [-3.81, 5.19, 28.2], [-5.77, 2.31, 26.84], [-8.59, 0.59, 26.93], [-3.96, 2.16, 26.86], [-6.72, 0.68, 26.59], [-13.73, 3.59, 43.39], [-11.06, 5.07, 43.39], [-11.9, 3.42, 43.55], [-9.24, 5.25, 43.56], [-11.2, 2.42, 42.14], [-13.86, 0.6, 42.15], [-9.25, 2.38, 42.13], [-11.91, 0.64, 42.13], [-13.85, 3.4, 40.53], [-11.19, 5.27, 40.53], [-11.82, 3.37, 40.56], [-9.16, 5.3, 40.56], [-11.18, 2.44, 39.02], [-13.85, 0.58, 39.02], [-9.23, 2.38, 39.02], [-11.89, 0.64, 39.02], [-13.85, 3.39, 37.48], [-11.19, 5.27, 37.48], [-11.82, 3.37, 37.48], [-9.16, 5.29, 37.48], [-11.18, 2.44, 35.94], [-13.84, 0.58, 35.94], [-9.22, 2.38, 35.94], [-11.88, 0.64, 35.94], [-13.85, 3.39, 34.4], [-11.19, 5.27, 34.4], [-11.82, 3.37, 34.4], [-9.16, 5.29, 34.4], [-11.18, 2.44, 32.86], [-13.84, 0.58, 32.86], [-9.22, 2.38, 32.86], [-11.88, 0.64, 32.86], [-13.84, 3.4, 31.34], [-11.18, 5.28, 31.32], [-11.81, 3.39, 31.32], [-9.15, 5.28, 31.34], [-11.17, 2.46, 29.79], [-13.84, 0.6, 29.83], [-9.22, 2.37, 29.84], [-11.89, 0.66, 29.76], [-13.85, 3.39, 28.22], [-11.2, 5.31, 28.21], [-11.84, 3.44, 28.23], [-9.17, 5.19, 28.32], [-11.06, 2.46, 26.83], [-13.81, 0.71, 26.91], [-9.28, 2.2, 26.94], [-11.96, 0.81, 26.68]], "relaxed_positions_A": [[-9.97, 2.41, 7.48], [-11.97, 1.3, 6.84], [-11.97, 0.01, 8.92], [-9.98, 4.24, 9.01], [-9.98, 2.81, 11.0], [-11.97, 1.4, 10.97], [-11.97, 0.0, 12.97], [-9.98, 4.23, 12.97], [-9.98, 2.82, 14.96], [-11.97, 1.41, 14.96], [-11.97, 0.0, 16.96], [-9.98, 4.23, 16.96], [-9.98, 2.82, 18.95], [-11.97, 1.41, 18.95], [-11.98, 0.09, 21.05], [-9.99, 4.26, 20.96], [-9.96, 2.95, 23.02], [-11.98, 1.6, 23.05], [-11.95, 0.22, 25.17], [-10.09, 4.39, 24.96], [-5.98, 2.41, 7.48], [-7.98, 1.3, 6.84], [-7.98, 0.01, 8.92], [-5.98, 4.24, 9.01], [-5.99, 2.81, 11.0], [-7.98, 1.4, 10.97], [-7.98, 0.0, 12.97], [-5.99, 4.23, 12.97], [-5.99, 2.82, 14.96], [-7.98, 1.41, 14.96], [-7.98, 0.0, 16.96], [-5.99, 4.23, 16.96], [-5.99, 2.82, 18.95], [-7.98, 1.41, 18.95], [-8.01, 5.63, 20.97], [-6.0, 4.21, 20.88], [-6.01, 2.62, 22.67], [-7.99, 1.34, 23.04], [-6.94, 0.27, 25.08], [-5.91, 3.89, 24.67], [-1.99, 2.41, 7.48], [-3.99, 1.3, 6.84], [-3.99, 0.01, 8.92], [-1.99, 4.24, 9.01], [-1.99, 2.81, 11.0], [-3.99, 1.4, 10.97], [-3.99, 0.0, 12.97], [-2.0, 4.23, 12.97], [-2.0, 2.82, 14.96], [-3.99, 1.41, 14.96], [-3.99, 0.0, 16.96], [-2.0, 4.23, 16.96], [-2.0, 2.82, 18.95], [-3.99, 1.41, 18.95], [-3.99, 5.55, 20.84], [-1.98, 4.24, 20.89], [-2.01, 2.74, 22.75], [-3.97, 1.27, 22.83], [-3.92, 5.05, 24.3], [-1.95, 3.93, 24.84], [-13.97, 2.41, 7.48], [-15.96, 1.3, 6.84], [-15.96, 0.01, 8.92], [-13.97, 4.24, 9.01], [-13.97, 2.81, 11.0], [-15.96, 1.4, 10.97], [0.0, 0.0, 12.97], [-13.97, 4.23, 12.97], [-13.97, 2.82, 14.96], [-15.97, 1.41, 14.96], [-15.97, 0.0, 16.96], [-13.97, 4.23, 16.96], [-13.97, 2.82, 18.95], [0.0, 1.41, 18.95], [-15.94, 0.04, 20.99], [-13.97, 4.28, 20.95], [-14.02, 2.97, 23.01], [-0.03, 1.45, 23.03], [-0.46, 0.12, 25.2], [-14.11, 4.62, 24.84], [-3.08, 3.59, 43.43], [-0.41, 5.07, 43.42], [-1.25, 3.42, 43.59], [-14.55, 5.25, 43.59], [-0.55, 2.42, 42.18], [-3.21, 0.6, 42.18], [-14.56, 2.38, 42.16], [-1.26, 0.63, 42.16], [-3.2, 3.4, 40.57], [-0.54, 5.27, 40.57], [-1.17, 3.36, 40.59], [-14.47, 5.3, 40.59], [-0.53, 2.44, 39.05], [-3.19, 0.58, 39.05], [-14.55, 2.38, 39.05], [-1.24, 0.63, 39.05], [-3.2, 3.39, 37.52], [-0.54, 5.27, 37.52], [-1.17, 3.37, 37.51], [-14.47, 5.29, 37.52], [-0.53, 2.44, 35.98], [-3.19, 0.58, 35.98], [-14.54, 2.38, 35.98], [-1.23, 0.64, 35.97], [-3.2, 3.39, 34.44], [-0.54, 5.27, 34.44], [-1.17, 3.37, 34.43], [-14.47, 5.29, 34.43], [-0.53, 2.44, 32.89], [-3.19, 0.58, 32.89], [-14.54, 2.38, 32.9], [-1.23, 0.64, 32.89], [-3.19, 3.38, 31.36], [-0.53, 5.27, 31.35], [-1.17, 3.38, 31.36], [-14.47, 5.28, 31.37], [-0.51, 2.44, 29.83], [-3.2, 0.56, 29.82], [-14.53, 2.39, 29.85], [-1.24, 0.63, 29.77], [-3.21, 3.31, 28.24], [-0.48, 5.26, 28.26], [-1.19, 3.4, 28.29], [-14.46, 5.25, 28.33], [-0.47, 2.37, 26.91], [-3.03, 0.63, 26.92], [-14.66, 2.26, 26.92], [-1.17, 0.66, 26.65], [-8.4, 3.59, 43.43], [-5.74, 5.07, 43.42], [-6.57, 3.42, 43.59], [-3.91, 5.25, 43.59], [-5.87, 2.42, 42.18], [-8.53, 0.6, 42.18], [-3.92, 2.38, 42.16], [-6.58, 0.63, 42.16], [-8.52, 3.4, 40.57], [-5.86, 5.27, 40.57], [-6.49, 3.36, 40.59], [-3.83, 5.3, 40.59], [-5.86, 2.44, 39.05], [-8.52, 0.58, 39.05], [-3.9, 2.38, 39.05], [-6.56, 0.63, 39.05], [-8.52, 3.39, 37.52], [-5.86, 5.27, 37.52], [-6.49, 3.37, 37.51], [-3.83, 5.29, 37.52], [-5.85, 2.44, 35.98], [-8.51, 0.58, 35.98], [-3.89, 2.38, 35.98], [-6.55, 0.64, 35.97], [-8.52, 3.39, 34.44], [-5.86, 5.27, 34.44], [-6.49, 3.37, 34.43], [-3.83, 5.29, 34.43], [-5.85, 2.44, 32.89], [-8.51, 0.58, 32.89], [-3.89, 2.38, 32.9], [-6.55, 0.64, 32.89], [-8.51, 3.39, 31.37], [-5.85, 5.27, 31.34], [-6.48, 3.37, 31.35], [-3.83, 5.27, 31.35], [-5.84, 2.43, 29.82], [-8.53, 0.56, 29.84], [-3.9, 2.36, 29.84], [-6.55, 0.61, 29.75], [-8.52, 3.32, 28.28], [-5.86, 5.23, 28.18], [-6.49, 3.36, 28.26], [-3.82, 5.19, 28.23], [-5.79, 2.3, 26.87], [-8.6, 0.58, 26.95], [-3.98, 2.14, 26.91], [-6.72, 0.66, 26.62], [-13.72, 3.59, 43.43], [-11.06, 5.07, 43.42], [-11.89, 3.42, 43.59], [-9.23, 5.25, 43.59], [-11.19, 2.42, 42.18], [-13.85, 0.6, 42.18], [-9.24, 2.38, 42.16], [-11.9, 0.63, 42.16], [-13.85, 3.4, 40.57], [-11.18, 5.27, 40.57], [-11.81, 3.36, 40.59], [-9.15, 5.3, 40.59], [-11.18, 2.44, 39.05], [-13.84, 0.58, 39.05], [-9.22, 2.38, 39.05], [-11.89, 0.63, 39.05], [-13.84, 3.39, 37.52], [-11.18, 5.27, 37.52], [-11.81, 3.37, 37.51], [-9.15, 5.29, 37.52], [-11.17, 2.44, 35.98], [-13.84, 0.58, 35.98], [-9.21, 2.38, 35.98], [-11.88, 0.64, 35.97], [-13.84, 3.39, 34.44], [-11.18, 5.27, 34.44], [-11.81, 3.37, 34.43], [-9.15, 5.29, 34.43], [-11.17, 2.44, 32.89], [-13.84, 0.58, 32.89], [-9.21, 2.38, 32.9], [-11.88, 0.64, 32.89], [-13.83, 3.39, 31.36], [-11.17, 5.28, 31.35], [-11.8, 3.39, 31.36], [-9.14, 5.28, 31.37], [-11.17, 2.46, 29.82], [-13.84, 0.59, 29.85], [-9.21, 2.36, 29.88], [-11.88, 0.65, 29.8], [-13.84, 3.37, 28.24], [-11.2, 5.31, 28.22], [-11.83, 3.43, 28.26], [-9.17, 5.18, 28.35], [-11.05, 2.46, 26.84], [-13.81, 0.69, 26.93], [-9.28, 2.2, 26.98], [-11.95, 0.81, 26.71]], "largest_force_eV_per_A": 0.076}, "run_times": ["structure search with the learned potential PET-MAD and D3 (224 atoms): 476 s on 16 vCPUs (Intel Xeon).", "r²SCAN+rVV10 potentials and edges of a bulk crystal in our DFT code, 2 runs (2 to 8 atoms): 4 to 5 s each on 16 vCPUs (AMD EPYC).", "HSE06 band edges of a bulk crystal in our DFT code, 2 runs (2 to 8 atoms): 6 to 7 s each on 16 vCPUs (AMD EPYC, Intel Xeon).", "r²SCAN+rVV10 relaxation of a slab in our DFT code, 5 runs (80 to 224 atoms): 67 to 2,132 s each on 16 vCPUs (AMD EPYC).", "r²SCAN+rVV10 single point of a slab in our DFT code, 5 runs (80 to 224 atoms): 53 to 338 s each on 16 vCPUs (AMD EPYC)."]}